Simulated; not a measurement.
{"formula": "Fr2KAl3F12", "space_group": "R-3m", "property": "orbital make-up of the electronic states", "method": {"name": "r²SCAN, with Löwdin's projections of the states", "program": "our DFT code", "known_error": "In our tests on 61 crystals, our DFT code and VASP agreed within 0.05 eV on a centre and 1 point on a share nine times in ten, but another choice of orbitals often changes a share by 10 to 60% of itself, and typically moves a centre by 0.1 eV, or by 0.3 for an early metal's d and 0.7 for a metal's p."}, "notes": ["Our DFT code projects the states on free atoms' orbitals, made orthogonal by Löwdin's method, and our own script averages over energy, so counts and shares are approximate.", "A shell's centre is the mean energy of the middle 80% of its filled states, over all its element's atoms, and its marks are the means around their 10% and 90% points. Its count includes its share of the bonds, so a formally empty shell has one too.", "What a shell has below the lowest energy that is counted, as in the 2s bands of N, O and F, is left out, so its count can be short.", "Energies are from the valence-band top, and states are counted down to −12 eV, or −17 for K 3p. A shell may have gaps between its marks, so its centre is a mean and needn't be a level. Weight in a distant band can pull a mark far out, and the centre too.", "The shares of the highest filled and the lowest empty state are means over any states that are degenerate with them. Those within 0.3 eV can differ, since a flatter band nearby can outweigh that state.", "The values leave out spin–orbit coupling.", "The remaining notes are on the crystal's structure and ground state.", "Nearly all the compounds of Fr from which the hull is built are copies of like elements' compounds, so a missing competing phase is likelier than usual.", "The gap of a halide in r²SCAN is typically 25 to 35% too narrow, by our tests."], "caution": "Some of these results are doubtful; see the notes after them.", "structure": {"cell": {"a": 7.084, "c": 19.149}, "sites": [["Fr", "6c", 0, 0, 0.3829], ["K", "3a", 0, 0, 0], ["Al", "9d", 0.5, 0, 0.5], ["F", "18h", 0.1241, 0.8759, 0.1617], ["F", "18h", 0.1576, 0.8424, 0.7418]], "relaxed_in": "r²SCAN", "starting_structure": "a guess, made by putting other elements into another crystal's structure, with its cell estimated from like compounds, by learned potentials and a fit to DFT's volumes"}, "values": {"filled_shells": {"K 3p": {"electrons_per_atom": 6.0, "centre_eV": -8.89, "lower_mark_eV": -8.9, "upper_mark_eV": -8.9}, "Al 3p": {"electrons_per_atom": 0.5, "centre_eV": -3.49, "lower_mark_eV": -5.0, "upper_mark_eV": -1.3}, "F 2p": {"electrons_per_atom": 5.7, "centre_eV": -1.71, "lower_mark_eV": -4.2, "upper_mark_eV": -0.2}}, "shares_within_0.3_eV_of_the_valence_band_top_percent": {"F 2p": 98, "the rest": 2}, "shares_within_0.3_eV_of_the_conduction_band_bottom_percent": {"F 2p": 1, "Al 3p": 1, "the rest": 98}, "shares_of_the_highest_filled_state_percent": {"F 2p": 96, "the rest": 4}, "shares_of_the_lowest_empty_state_percent": {"the rest": 100}}, "ground_state": {"method": "r²SCAN", "program": "our DFT code", "energy_above_hull_meV_per_atom": 0, "magnetic_order": "none"}, "notes_on_the_results": {"notes": ["The highest energy at which K 3p holds most of the states is −8.87 eV, and the next band begins 2.95 eV above that.", "The rest of the states lies in shells that aren't named, such as most elements' outer s, or in no orbital, as between the atoms. At the conduction-band bottom it is so large that the named shells are a poor description. Most metals' empty p shells aren't projected on, so their neighbours' counts and shares take in part of that weight."]}, "run_times": {"this_property": ["Our DFT code, r²SCAN single point with density of states (18 atoms, 5×5×5 k-mesh, 10×10×10 k-mesh for the density of states): 32 s on 16 vCPUs (Intel Xeon)."]}}